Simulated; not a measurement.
{"formula": "Cs5Se3", "space_group": "I4/m", "property": "orbital make-up of the electronic states", "method": {"name": "r²SCAN+rVV10, with Löwdin's projections of the states", "program": "our DFT code", "known_error": "In our tests on 61 crystals, our DFT code and VASP agreed within 0.05 eV on a centre and 1 point on a share nine times in ten, but another choice of orbitals often changes a share by 10 to 60% of itself, and typically moves a centre by 0.1 eV, or by 0.3 for an early metal's d and 0.7 for a metal's p."}, "notes": ["Our DFT code projects the states on free atoms' orbitals, made orthogonal by Löwdin's method, and our own script averages over energy, so counts and shares are approximate.", "A shell's centre is the mean energy of the middle 80% of its filled states, over all its element's atoms, and its marks are the means around their 10% and 90% points. Its count includes its share of the bonds, so a formally empty shell has one too.", "Energies are from the valence-band top, and states are counted down to −17 eV. A shell may have gaps between its marks, so its centre is a mean and needn't be a level. Weight in a distant band can pull a mark far out, and the centre too.", "The shares of the highest filled and the lowest empty state are means over any states that are degenerate with them. Those within 0.3 eV can differ, since a flatter band nearby can outweigh that state.", "The rest of the states lies in shells that aren't named, such as most elements' outer s, or in no orbital, as between the atoms. Most metals' empty p shells aren't projected on, so their neighbours' counts and shares take in part of that weight.", "The empty d shell of Cs isn't projected on, so the other atoms' shares take in part of that weight.", "These states are calculated without spin–orbit coupling, which would split Cs 5p and Se 4p."], "caution": "The crystal's structure or ground state is in some doubt; see the notes after the results.", "values": {"filled_shells": {"Cs 5p": {"electrons_per_atom": 6.0, "centre_eV": -8.64, "lower_mark_eV": -9.3, "upper_mark_eV": -8.2}, "Se 4p": {"electrons_per_atom": 5.2, "centre_eV": -0.73, "lower_mark_eV": -3.1, "upper_mark_eV": -0.1}}, "shares_within_0.3_eV_of_the_valence_band_top_percent": {"Se 4p": 92, "the rest": 8}, "shares_within_0.3_eV_of_the_conduction_band_bottom_percent": {"Se 4p": 72, "the rest": 28}, "shares_of_the_highest_filled_state_percent": {"Se 4p": 93, "the rest": 7}, "shares_of_the_lowest_empty_state_percent": {"Se 4p": 72, "the rest": 28}}, "structure": {"cell": {"a": 13.908, "c": 6.714}, "sites": [["Cs", "4d", 0, 0.5, 0.25], ["Cs", "8h", 0.0858, 0.2115, 0], ["Cs", "8h", 0.2718, 0.409, 0], ["Se", "4e", 0, 0, 0.3205], ["Se", "8h", 0.1551, 0.6577, 0]], "relaxed_in": "r²SCAN+rVV10", "starting_structure": "a guess, made by putting other elements into another crystal's structure, and relaxing or resizing it with learned potentials"}, "ground_state": {"method": "r²SCAN+rVV10", "program": "our DFT code", "energy_above_hull_meV_per_atom": 2, "magnetic_order": "none"}, "notes_on_the_results": {"notes": ["The highest energy at which Cs 5p holds most of the states is −7.17 eV, and the next band begins 3.10 eV above that.", "The remaining notes are on the crystal's structure and ground state.", "At its size, the gap in r²SCAN+rVV10 is typically 20 to 40% too narrow, by our tests, and can be under half the real one."]}, "run_times": {"this_property": ["Our DFT code, r²SCAN+rVV10 single point with density of states (16 atoms, 4×4×4 k-mesh, 9×9×9 k-mesh for the density of states): 84 s on 16 vCPUs (Intel Xeon)."]}}